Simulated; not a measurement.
{"formula": "CsLa(NH2)4", "space_group": "Cc", "property": "Bader charges", "method": {"name": "r²SCAN, with Bader's analysis of the density", "program": "our DFT code", "known_error": "In our tests on over 100 crystals, our DFT code's and VASP's mean charges of an element differed by 0.01 e in the median, and by about 0.3 e at most, in perchlorates, where our DFT code's match a calculation with all the electrons."}, "notes": ["A Bader charge is not an oxidation state: in a salt it's usually smaller, and in an alloy it also counts how the atoms share the space.", "Our own script averages the atoms' charges, and gives any maximum of the density on a bond between two like atoms of a non-metal or metalloid to those atoms.", "The remaining notes are on the crystal's structure and ground state.", "The gap in r²SCAN is typically 20 to 30% too narrow, by our tests."], "values": {"mean_charges_e": {"Cs": 0.83, "La": 2.14, "N": -1.37, "H": 0.31}, "mean_basin_volumes_Å3": {"Cs": 38.5, "La": 20.6, "N": 20.2, "H": 5.5}}, "structure": {"cell": {"a": 7.368, "b": 18.377, "c": 6.04, "beta": 112.4}, "sites": [["Cs", "4a", 0, 0.1889, 0], ["La", "4a", -0.014, 0.4288, 0.9968], ["N", "4a", 0.1839, 0.4572, 0.4355], ["N", "4a", 0.2231, 0.3414, 0.9326], ["N", "4a", 0.2814, 0.041, 0.0626], ["N", "4a", 0.278, 0.1649, 0.5843], ["H", "4a", 0.1372, 0.1798, 0.5526], ["H", "4a", 0.1489, 0.0159, 1.0199], ["H", "4a", 0.2124, 0.303, 0.8065], ["H", "4a", 0.1856, 0.4247, 0.5737], ["H", "4a", 0.2694, 0.0698, 0.9128], ["H", "4a", 0.3236, 0.4766, 0.4867], ["H", "4a", 0.353, 0.1801, 0.7587], ["H", "4a", 0.3484, 0.369, 0.9502]], "relaxed_in": "r²SCAN", "starting_structure": "a guess, made by putting other elements into another crystal's structure, and relaxing or resizing it with learned potentials"}, "ground_state": {"method": "r²SCAN", "program": "our DFT code", "energy_above_hull_meV_per_atom": 0, "magnetic_order": "none"}, "notes_on_the_results": {"notes": ["The basins leave out 3% of the cell, where the density is under 0.001 electrons per bohr³."]}, "run_times": {"this_property": ["Our DFT code, r²SCAN single point with Bader charges (28 atoms, 96 k-points): 27 s on 16 vCPUs (Intel Xeon)."]}}